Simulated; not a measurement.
{"formula": "Ag2InGa2", "space_group": "P6_3/mmc", "property": "orbital make-up of the electronic states", "method": {"name": "r²SCAN, with Löwdin's projections of the states", "program": "our DFT code", "known_error": "In our tests on 61 crystals, our DFT code and VASP agreed within 0.05 eV on a centre and 1 point on a share nine times in ten, but another choice of orbitals often changes a share by 10 to 60% of itself, and typically moves a centre by 0.1 eV, or by 0.3 for an early metal's d and 0.7 for a metal's p."}, "notes": ["Our DFT code projects the states on free atoms' orbitals, made orthogonal by Löwdin's method, and our own script averages over energy, so counts and shares are approximate.", "A shell's centre is the mean energy of the middle 80% of its filled states, over all its element's atoms, and its marks are the means around their 10% and 90% points. Its count includes its share of the bonds, so a formally empty shell has one too.", "Energies are from the Fermi level, and states are counted down to −12 eV, or −17 for In 5s, In 5p, Ga 4s and Ga 4p. A shell may have gaps between its marks, so its centre is a mean and needn't be a level. Weight in a distant band can pull a mark far out, and the centre too.", "Densities of states are of both spins, and are converged to about 5%, except beside narrow peaks and in dips. Those at the Fermi level are averaged over about 0.1 eV, so beside a steep edge they take in its tail.", "The rest of the states lies in shells that aren't named, such as most elements' outer s, or in no orbital, as between the atoms. Most metals' empty p shells aren't projected on, so their neighbours' counts and shares take in part of that weight.", "These states are calculated without spin–orbit coupling, which would split In 5p."], "values": {"filled_shells": {"Ag 4d": {"electrons_per_atom": 9.7, "centre_eV": -5.52, "lower_mark_eV": -6.5, "upper_mark_eV": -4.6}, "In 5s": {"electrons_per_atom": 1.4, "centre_eV": -5.23, "lower_mark_eV": -7.7, "upper_mark_eV": -1.3}, "In 5p": {"electrons_per_atom": 2.0, "centre_eV": -3.06, "lower_mark_eV": -6.9, "upper_mark_eV": -0.5}, "Ga 4s": {"electrons_per_atom": 1.3, "centre_eV": -6.03, "lower_mark_eV": -9.0, "upper_mark_eV": -1.5}, "Ga 4p": {"electrons_per_atom": 2.1, "centre_eV": -3.21, "lower_mark_eV": -7.5, "upper_mark_eV": -0.4}}, "states_at_the_fermi_level_per_eV_per_atom": 0.32, "mean_states_per_eV_per_atom_in_ranges_from_the_fermi_level": {"−1.5 to 0 eV": 0.37, "−0.3 to 0 eV": 0.36, "0 to 0.3 eV": 0.3, "0 to 1.5 eV": 0.32}, "shares_at_the_fermi_level_percent": {"Ga 4p": 51, "In 5p": 22, "Ga 4s": 9, "Ag 4d": 7, "In 5s": 5, "the rest": 7}, "states_at_the_fermi_level_per_eV_per_atom_of_its_element": {"Ag 4d": 0.053, "In 5s": 0.075, "In 5p": 0.34, "Ga 4s": 0.068, "Ga 4p": 0.4}}, "structure": {"cell": {"a": 4.206, "c": 13.374}, "sites": [["Ag", "4f", "1/3", "2/3", 0.1425], ["In", "2b", 0, 0, 0.25], ["Ga", "4f", "1/3", "2/3", 0.5546]], "relaxed_in": "r²SCAN", "starting_structure": "a guess, made by putting other elements into another crystal's structure, and relaxing or resizing it with learned potentials"}, "ground_state": {"method": "r²SCAN", "program": "our DFT code", "energy_above_hull_meV_per_atom": 79, "magnetic_order": "none"}, "notes_on_the_results": {"notes": ["Within 1.5 eV of the Fermi level the density of states, per eV and atom and averaged over about 0.1 eV, is highest (0.44) at −0.55 eV. Within 1.5 eV of the Fermi level it is lowest (0.28) at +0.90 eV."]}, "run_times": {"this_property": ["Our DFT code, r²SCAN single point with density of states (10 atoms, 300 k-points, 1,620-point k-mesh for the density of states): 25 s on 16 vCPUs (Intel Xeon)."]}}